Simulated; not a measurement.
{"material": "Fm-3m LaP(100) on Fm-3m NdN(100)", "family": "junctions of semiconductors and insulators", "design": {"substrate": "NdN", "film": "LaP", "fit": 1}, "method": "One abrupt interface between two stoichiometric slabs in vacuum, at 0 K, with the film strained to the substrate. Indices are on the axes of each space group's standard setting. Each crystal was relaxed beforehand in r²SCAN+rVV10 in VASP. The learned potential PET-MAD ranked its faces and endings, and with D3 chose the arrangement, and but for magnetic metals and some other magnets set the film's thinning and inner displacements and each slab's far face, which DFT holds as they are. r²SCAN+rVV10 in our DFT code (PAW, 480 eV, dipole correction) relaxed up to 6 Å on each side of the interface, and the same atoms of each slab alone, for up to three pairs of endings. The values are those of the pair with the highest work of separation less the cost of its two cuts, which is the potential's less what the bare slabs gain in DFT. Band edges are those of the unstrained bulk crystals in HSE06, plus any spin–orbit shift from r²SCAN in VASP, lined up by the atoms' potentials in each slab's middle, and followed to the interface along any field there.", "check_against_measurements": {"summary": "The valence offsets were compared with published measurements on 103 pairs, whatever face was measured, and the conduction offsets on 40, many of them derived from measured gaps. They were 0.91 and 0.93 eV off (root mean square). Half of the valence offsets were within 0.38 eV, but 19 missed by over 1 eV, and the worst by 3.9 eV. Sorted afterwards, those with a face that is said to be made neutral by a partly filled plane, or with a warning of a field, did no better than predicting no change, and those with a gap of over 6 eV were about 1.2 eV off. The work and the dipole are unchecked. About a fifth of the library was added after this comparison: most of its magnets, ordered alloys and semimetals, every crystal of over 24 atoms, and those with Pr, Nd or a noble gas.", "properties": {"valence offset": {"bar": "missed, with a mean error in a change of 0.92 eV, against a bar of 0.35 and 1.76 for predicting no change", "least_change_taken_as_resolved": "0.95 eV"}, "conduction offset": {"bar": "missed, with a mean error in a change of 0.70 eV, against a bar of 0.35 and 1.42 for predicting no change", "least_change_taken_as_resolved": "0.95 eV"}}}, "known_limit": "Our DFT code often warns that a k-mesh, which is shifted off Γ, lacks the crystal's symmetry. For 107 bulk crystals with that warning, the HSE06 gaps were within 0.1 eV of VASP's. Its effect on the slabs is untested.", "warnings": ["The 4f electrons of Nd are held in the core, as for a trivalent atom, by pslibrary's PAW files with an added f projector that was set by agreement with VASP.", "In real NdN, 4f levels can lie inside this gap, which may then be narrower, and neither code has them.", "Nothing tests how far the two crystals would react in time, or whether this interface could be grown. Other faces, endings or oxygen contents can give very different values."], "caution": "Some of these results are doubtful; see the notes after them.", "substrate": {"formula": "NdN", "space_group": "Fm-3m", "lattice_lengths_A": [5.144, 5.144, 5.144], "face": "(100)", "cells_in_the_ending": 1, "outer_planes_before_relaxing": "NdN, NdN at 2.6 Å", "on_the_relaxed_bare_face": "each element's outermost atom lies at a depth of 0.0 Å for Nd and 0.1 Å for N", "hse06_gap_eV": 0.5, "r2scan_rvv10_gap_without_spin_orbit_coupling_eV": 0.09, "spin_orbit_coupling_included": true, "bare_ionisation_energy_eV": 3.58, "bare_electron_affinity_eV": 3.09}, "film": {"formula": "LaP", "space_group": "Fm-3m", "lattice_lengths_A": [6.05, 6.05, 6.05], "face": "(100)", "cells_in_the_ending": 1, "outer_planes_before_relaxing": "LaP, LaP at 3.0 Å", "on_the_relaxed_bare_face": "each element's outermost atom lies at a depth of 0.0 Å for La and 0.0 Å for P", "note": "The lattice lengths are the unstrained crystal's, and the bare levels the strained film's.", "hse06_gap_eV": 0.07, "r2scan_rvv10_gap_without_spin_orbit_coupling_eV": 0.05, "spin_orbit_coupling_included": true, "bare_ionisation_energy_eV": 3.43, "bare_electron_affinity_eV": 3.36}, "fit": "4 cells of LaP(100) on 5 of NdN(100), with [01-1] along [01-3], in 66.2 Å² and 154 atoms; the film is strained by −4.9% and −4.9% in the plane and −0.3% along its normal", "values": {"valence_offset_eV": 0.55, "conduction_offset_eV": 0.13, "work_of_separation_J_per_m2": 0.97, "shortest_distance_across_A": 1.77, "interface_dipole_eV": 0.4, "alignment": "a broken gap (type III), with the lower conduction edge in NdN and the higher valence edge in LaP"}, "standard_errors": {"valence_offset_eV": 0.2, "conduction_offset_eV": 0.2, "interface_dipole_eV": 0.2}, "definitions": {"valence_offset_eV": "The film's valence edge less the substrate's.", "conduction_offset_eV": "The film's conduction edge less the substrate's.", "work_of_separation_J_per_m2": "The energy to part the interface into two relaxed slabs, with the film still strained.", "shortest_distance_across_A": "The shortest distance between an atom of the substrate and one of the film.", "interface_dipole_eV": "How far joining raises the film's levels against the substrate's, from where a common vacuum level puts them.", "standard_errors": "Rough allowances for tied endings, a field in a slab, charge in r²SCAN's bands or a semimetal's gap on the k-mesh. They aren't statistical, and leave out the method's own error."}, "search": ["the learned potential PET-MAD, with D3's dispersion, relaxed 32 placings, and has a work of separation of 0.85 J/m² for this one", "NdN ends, before relaxing and in one cell of its face, in NdN, NdN at 2.6 Å", "LaP ends, before relaxing and in one cell of its face, in LaP, LaP at 3.0 Å", "the potential has no spin, and was given La in place of Nd"], "other_endings": [], "bonding": "shortest distance across 1.77 Å (P–N, the film's atom first); contacts within 1.17 times their covalent radii and 0.7 Å of both atoms' shortest: P–N 1.5 per nm² at 1.77 Å, P–Nd 7.6 per nm² at 3.06–3.46 Å, La–Nd 6.0 per nm² at 3.48 Å", "structure": {"cell_A": [[3.638, 7.275, 0.0], [-7.275, 3.638, 0.0], [0.0, 0.0, 60.48]], "symbols": "Nd N Nd N Nd N Nd N Nd N Nd N Nd N Nd N Nd N Nd N Nd N Nd N Nd N Nd N Nd N Nd N Nd N Nd N Nd N Nd N Nd N Nd N Nd N Nd N Nd N Nd N Nd N Nd N Nd N Nd N Nd N Nd N Nd N Nd N Nd N Nd N Nd N Nd N Nd N Nd N Nd N Nd N Nd N Nd N Nd N La P La P La P La P La P La P La P La P La P La P La P La P La P La P La P La P La P La P La P La P La P La P La P La P La P La P La P La P La P La P La P La P", "substrate_atoms": 90, "positions_from_the_learned_potential_A": [[-3.64, 3.64, 7.71], [-1.82, 5.45, 7.83], [-1.82, 5.46, 10.3], [-3.64, 3.64, 10.2], [-3.64, 3.64, 12.97], [-1.82, 5.46, 12.97], [-1.82, 5.46, 15.54], [-3.64, 3.64, 15.54], [-3.64, 3.64, 18.11], [-1.82, 5.46, 18.11], [-1.82, 5.46, 20.68], [-3.64, 3.64, 20.68], [-3.64, 3.64, 23.25], [-1.82, 5.46, 23.25], [-1.82, 5.43, 25.93], [-3.64, 3.64, 25.88], [-3.64, 3.64, 28.64], [-1.7, 5.3, 28.39], [-3.64, 7.28, 7.71], [-1.82, 9.09, 7.83], [-1.82, 9.09, 10.3], [-3.64, 7.28, 10.2], [-3.64, 7.28, 12.97], [-1.82, 9.09, 12.97], [-1.82, 9.09, 15.54], [-3.64, 7.28, 15.54], [-3.64, 7.28, 18.11], [-1.82, 9.09, 18.11], [-1.82, 9.09, 20.68], [-3.64, 7.28, 20.68], [-3.64, 7.28, 23.25], [-1.82, 9.09, 23.25], [-1.81, 9.12, 25.93], [-3.6, 7.29, 25.95], [-3.59, 7.35, 28.52], [-1.92, 9.24, 28.39], [-7.27, 3.64, 7.71], [-5.46, 5.45, 7.83], [-5.46, 5.46, 10.3], [-0.0, 0.0, 10.2], [0.0, 0.0, 12.97], [-5.46, 5.46, 12.97], [-5.46, 5.46, 15.54], [-7.28, 3.64, 15.54], [-7.28, 3.64, 18.11], [-5.46, 5.46, 18.11], [-5.46, 5.46, 20.68], [0.0, 0.0, 20.68], [-7.28, 3.64, 23.25], [-5.46, 5.46, 23.25], [-5.43, 5.45, 25.93], [-0.01, 0.04, 25.96], [-0.07, 0.05, 28.53], [-5.3, 5.56, 28.39], [0.0, 3.64, 7.71], [1.82, 5.45, 7.83], [1.82, 5.46, 10.3], [-0.0, 3.64, 10.2], [0.0, 3.64, 12.97], [1.82, 5.46, 12.97], [1.82, 5.46, 15.54], [0.0, 3.64, 15.54], [0.0, 3.64, 18.11], [1.82, 5.46, 18.11], [1.82, 5.46, 20.68], [0.0, 3.64, 20.68], [0.0, 3.64, 23.25], [1.82, 5.46, 23.25], [1.82, 5.46, 25.87], [0.01, 3.61, 25.96], [0.07, 3.59, 28.52], [1.83, 5.46, 28.17], [0.0, 7.28, 7.71], [-1.82, 1.81, 7.83], [-1.82, 1.82, 10.3], [-0.0, 7.28, 10.2], [0.0, 7.28, 12.97], [-1.82, 1.82, 12.97], [-1.82, 1.82, 15.54], [0.0, 7.28, 15.54], [0.0, 7.28, 18.11], [-1.82, 1.82, 18.11], [-1.82, 1.82, 20.68], [0.0, 7.28, 20.68], [0.0, 7.28, 23.25], [-1.82, 1.82, 23.25], [-1.84, 1.82, 25.93], [-0.03, 7.26, 25.96], [-0.04, 7.2, 28.53], [-1.97, 1.7, 28.39], [1.82, 5.45, 52.71], [-0.91, 4.54, 52.77], [-0.91, 4.54, 49.73], [1.82, 5.45, 49.77], [1.82, 5.44, 46.74], [-0.91, 4.53, 46.74], [-0.91, 4.53, 43.72], [1.82, 5.44, 43.72], [1.82, 5.44, 40.7], [-0.91, 4.53, 40.7], [-0.91, 4.53, 37.68], [1.82, 5.44, 37.68], [1.82, 5.45, 34.77], [-0.9, 4.55, 34.66], [-0.92, 4.6, 31.76], [1.81, 5.45, 30.84], [0.0, 1.82, 52.71], [0.91, 8.18, 52.77], [0.91, 8.18, 49.73], [-0.0, 1.81, 49.77], [-0.0, 1.8, 46.74], [0.91, 8.17, 46.74], [0.91, 8.17, 43.72], [-0.0, 1.8, 43.72], [-0.0, 1.8, 40.7], [0.91, 8.17, 40.7], [0.91, 8.17, 37.68], [-0.0, 1.8, 37.68], [-0.0, 1.81, 34.7], [0.91, 8.17, 34.66], [0.97, 8.19, 31.76], [-0.0, 1.82, 31.58], [-1.81, 7.27, 52.71], [-4.54, 6.36, 52.77], [-4.55, 6.36, 49.73], [-1.82, 7.27, 49.77], [-1.82, 7.26, 46.74], [-4.55, 6.35, 46.74], [-4.55, 6.35, 43.72], [-1.82, 7.26, 43.72], [-1.82, 7.26, 40.7], [-4.55, 6.35, 40.7], [-4.55, 6.35, 37.68], [-1.82, 7.26, 37.68], [-1.82, 7.27, 34.7], [-4.56, 6.37, 34.66], [-4.61, 6.35, 31.75], [-1.82, 7.27, 31.58], [-3.63, 3.63, 52.71], [-2.73, 10.0, 52.77], [-2.73, 10.0, 49.73], [-3.64, 3.63, 49.77], [-3.64, 3.62, 46.74], [-2.73, 9.99, 46.74], [-2.73, 9.99, 43.72], [-3.64, 3.62, 43.72], [-3.64, 3.62, 40.7], [-2.73, 9.99, 40.7], [-2.73, 9.99, 37.68], [-3.64, 3.62, 37.68], [-3.64, 3.63, 34.71], [-2.74, 9.99, 34.66], [-2.72, 9.94, 31.76], [-3.64, 3.63, 31.72]], "relaxed_positions_A": [[-3.64, 3.64, 7.71], [-1.82, 5.45, 7.83], [-1.82, 5.46, 10.3], [-3.64, 3.64, 10.2], [-3.64, 3.64, 12.97], [-1.82, 5.46, 12.97], [-1.82, 5.46, 15.54], [-3.64, 3.64, 15.54], [-3.64, 3.64, 18.11], [-1.82, 5.46, 18.11], [-1.82, 5.46, 20.68], [-3.64, 3.64, 20.68], [-3.64, 3.64, 23.25], [-1.82, 5.46, 23.25], [-1.82, 5.43, 25.83], [-3.64, 3.64, 25.81], [-3.64, 3.64, 28.44], [-1.74, 5.34, 28.26], [-3.64, 7.28, 7.71], [-1.82, 9.09, 7.83], [-1.82, 9.09, 10.3], [-3.64, 7.28, 10.2], [-3.64, 7.28, 12.97], [-1.82, 9.09, 12.97], [-1.82, 9.09, 15.54], [-3.64, 7.28, 15.54], [-3.64, 7.28, 18.11], [-1.82, 9.09, 18.11], [-1.82, 9.09, 20.68], [-3.64, 7.28, 20.68], [-3.64, 7.28, 23.25], [-1.82, 9.09, 23.25], [-1.82, 9.12, 25.83], [-3.62, 7.29, 25.87], [-3.56, 7.27, 28.35], [-1.9, 9.21, 28.26], [-7.27, 3.64, 7.71], [-5.46, 5.45, 7.83], [-5.46, 5.46, 10.3], [-0.0, 0.0, 10.2], [0.0, 0.0, 12.97], [-5.46, 5.46, 12.97], [-5.46, 5.46, 15.54], [-7.28, 3.64, 15.54], [-7.28, 3.64, 18.11], [-5.46, 5.46, 18.11], [-5.46, 5.46, 20.68], [0.0, 0.0, 20.68], [-7.28, 3.64, 23.25], [-5.46, 5.46, 23.25], [-5.43, 5.46, 25.83], [-0.02, 0.02, 25.87], [0.01, 0.08, 28.35], [-5.34, 5.54, 28.26], [0.0, 3.64, 7.71], [1.82, 5.45, 7.83], [1.82, 5.46, 10.3], [-0.0, 3.64, 10.2], [0.0, 3.64, 12.97], [1.82, 5.46, 12.97], [1.82, 5.46, 15.54], [0.0, 3.64, 15.54], [0.0, 3.64, 18.11], [1.82, 5.46, 18.11], [1.82, 5.46, 20.68], [0.0, 3.64, 20.68], [0.0, 3.64, 23.25], [1.82, 5.46, 23.25], [1.82, 5.46, 25.84], [0.02, 3.62, 25.87], [-0.01, 3.56, 28.35], [1.82, 5.46, 28.24], [0.0, 7.28, 7.71], [-1.82, 1.81, 7.83], [-1.82, 1.82, 10.3], [-0.0, 7.28, 10.2], [0.0, 7.28, 12.97], [-1.82, 1.82, 12.97], [-1.82, 1.82, 15.54], [0.0, 7.28, 15.54], [0.0, 7.28, 18.11], [-1.82, 1.82, 18.11], [-1.82, 1.82, 20.68], [0.0, 7.28, 20.68], [0.0, 7.28, 23.25], [-1.82, 1.82, 23.25], [-1.84, 1.82, 25.83], [-0.02, 7.26, 25.87], [-0.08, 7.28, 28.35], [-1.94, 1.74, 28.26], [1.82, 5.47, 52.63], [-0.91, 4.56, 52.69], [-0.91, 4.55, 49.65], [1.82, 5.46, 49.69], [1.82, 5.45, 46.66], [-0.91, 4.54, 46.66], [-0.91, 4.54, 43.64], [1.82, 5.45, 43.64], [1.82, 5.45, 40.63], [-0.91, 4.54, 40.63], [-0.91, 4.54, 37.61], [1.82, 5.45, 37.61], [1.82, 5.45, 34.74], [-0.89, 4.55, 34.44], [-0.93, 4.61, 31.53], [1.82, 5.46, 30.01], [0.0, 1.83, 52.63], [0.91, 8.19, 52.69], [0.91, 8.19, 49.65], [-0.0, 1.82, 49.69], [-0.0, 1.82, 46.66], [0.91, 8.18, 46.66], [0.91, 8.18, 43.64], [-0.0, 1.82, 43.64], [-0.0, 1.82, 40.63], [0.91, 8.18, 40.63], [0.91, 8.18, 37.61], [-0.0, 1.82, 37.61], [-0.0, 1.82, 34.57], [0.92, 8.16, 34.44], [0.98, 8.2, 31.53], [-0.0, 1.82, 31.34], [-1.82, 7.28, 52.63], [-4.54, 6.38, 52.69], [-4.55, 6.37, 49.65], [-1.82, 7.28, 49.69], [-1.82, 7.27, 46.66], [-4.55, 6.36, 46.66], [-4.55, 6.36, 43.64], [-1.82, 7.27, 43.64], [-1.82, 7.27, 40.63], [-4.55, 6.36, 40.63], [-4.55, 6.36, 37.61], [-1.82, 7.27, 37.61], [-1.82, 7.27, 34.57], [-4.56, 6.38, 34.44], [-4.62, 6.34, 31.53], [-1.82, 7.27, 31.34], [-3.63, 3.65, 52.63], [-2.73, 10.01, 52.69], [-2.73, 10.01, 49.65], [-3.64, 3.64, 49.69], [-3.64, 3.64, 46.66], [-2.73, 10.0, 46.66], [-2.73, 10.0, 43.64], [-3.64, 3.64, 43.64], [-3.64, 3.64, 40.63], [-2.73, 10.0, 40.63], [-2.73, 10.0, 37.61], [-3.64, 3.64, 37.61], [-3.64, 3.64, 34.58], [-2.75, 9.99, 34.44], [-2.71, 9.93, 31.53], [-3.64, 3.64, 31.5]], "largest_force_eV_per_A": 0.061}, "notes_on_the_results": {"warnings": ["The slab of LaP carries a field, by which its levels are put 0.24 eV lower at the interface than in its middle. The values are less sure for that.", "In the slab of LaP, the elements' potentials have shifted from the bulk's by amounts that differ by 0.45 eV, and their mean places its edges.", "r²SCAN all but closes LaP's gap, so its edges are less sure.", "In r²SCAN's narrower gaps the two crystals' bands overlap, so charge that passes between them may make the offsets too small.", "The joined cell has rearranged, moving an atom of P in LaP by 1.6 Å, and another search could end elsewhere."]}, "run_times": ["structure search with the learned potential PET-MAD and D3 (154 atoms): 124 s on 16 vCPUs (AMD EPYC).", "r²SCAN+rVV10 potentials and edges of a bulk crystal in our DFT code, 2 runs (2 atoms): 5 to 6 s each on 16 vCPUs (AMD EPYC, Intel Xeon).", "HSE06 band edges of a bulk crystal in our DFT code (2 atoms): 11 s on 16 vCPUs (Intel Xeon).", "HSE06 band edges of a bulk crystal in our DFT code (2 atoms): 6 s on 16 vCPUs (AMD EPYC).", "r²SCAN+rVV10 relaxation of a slab in our DFT code, 3 runs (64 to 154 atoms): 30 to 507 s each on 16 vCPUs (AMD EPYC, Intel Xeon).", "r²SCAN+rVV10 single point of a slab in our DFT code, 3 runs (64 to 154 atoms): 88 to 405 s each on 16 vCPUs (AMD EPYC, Intel Xeon)."]}